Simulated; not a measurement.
{"formula": "NiSc6Br10", "space_group": "P-1", "property": "orbital make-up of the electronic states", "method": {"name": "r²SCAN+rVV10, with Löwdin's projections of the states", "program": "our DFT code", "known_error": "In our tests on 61 crystals, our DFT code and VASP agreed within 0.05 eV on a centre and 1 point on a share nine times in ten, but another choice of orbitals often changes a share by 10 to 60% of itself, and typically moves a centre by 0.1 eV, or by 0.3 for an early metal's d and 0.7 for a metal's p."}, "notes": ["Our DFT code projects the states on free atoms' orbitals, made orthogonal by Löwdin's method, and our own script averages over energy, so counts and shares are approximate.", "A shell's centre is the mean energy of the middle 80% of its filled states, over all its element's atoms, and its marks are the means around their 10% and 90% points. Its count includes its share of the bonds, so a formally empty shell has one too.", "Energies are from the valence-band top, and states are counted down to −12 eV, or −17 for Sc 3d and Br 4p. A shell may have gaps between its marks, so its centre is a mean and needn't be a level. Weight in a distant band can pull a mark far out, and the centre too.", "The shares of the highest filled and the lowest empty state are means over any states that are degenerate with them. Those within 0.3 eV can differ, since a flatter band nearby can outweigh that state.", "The rest of the states lies in shells that aren't named, such as most elements' outer s, or in no orbital, as between the atoms. Most metals' empty p shells aren't projected on, so their neighbours' counts and shares take in part of that weight.", "The d shell of Sc is wide enough to take in part of the neighbours' states, so its weight in the filled states can be too high.", "These states are calculated without spin–orbit coupling, which would split Br 4p."], "caution": "The crystal's structure or ground state is in some doubt; see the notes after the results.", "structure": {"cell": {"a": 6.764, "b": 8.516, "c": 8.542, "alpha": 107.55, "beta": 97.04, "gamma": 104.94}, "sites": [["Ni", "1a", 0, 0, 0], ["Sc", "2i", 0.0289, 0.7069, 0.9111], ["Sc", "2i", 0.1171, 0.0407, 0.7535], ["Sc", "2i", 0.3568, 0.1305, 0.1713], ["Br", "2i", 0.0878, 0.3704, 0.8199], ["Br", "2i", 0.2111, 0.7367, 0.6478], ["Br", "2i", 0.2624, 0.0886, 0.4622], ["Br", "2i", 0.3554, 0.4542, 0.274], ["Br", "2i", 0.4536, 0.8168, 0.0921]], "relaxed_in": "r²SCAN+rVV10", "starting_structure": "a guess, made by putting other elements into another crystal's structure, and relaxing or resizing it with learned potentials"}, "values": {"filled_shells": {"Ni 3d": {"electrons_per_atom": 8.7, "centre_eV": -2.54, "lower_mark_eV": -2.6, "upper_mark_eV": -2.5}, "Sc 3d": {"electrons_per_atom": 1.8, "centre_eV": -2.53, "lower_mark_eV": -7.1, "upper_mark_eV": -0.2}, "Br 4p": {"electrons_per_atom": 5.4, "centre_eV": -4.65, "lower_mark_eV": -6.1, "upper_mark_eV": -3.4}}, "shares_within_0.3_eV_of_the_valence_band_top_percent": {"Sc 3d": 73, "Br 4p": 7, "the rest": 20}, "shares_within_0.3_eV_of_the_conduction_band_bottom_percent": {"Sc 3d": 79, "Ni 3d": 13, "Br 4p": 4, "the rest": 4}, "shares_of_the_highest_filled_state_percent": {"Sc 3d": 72, "Br 4p": 8, "the rest": 20}, "shares_of_the_lowest_empty_state_percent": {"Sc 3d": 78, "Ni 3d": 15, "Br 4p": 2, "the rest": 5}}, "ground_state": {"method": "r²SCAN+rVV10", "program": "our DFT code", "energy_above_hull_meV_per_atom": 0, "magnetic_order": "none"}, "notes_on_the_results": {"notes": ["The remaining notes are on the crystal's structure and ground state.", "At its size, the gap in r²SCAN+rVV10 is typically 20 to 40% too narrow, by our tests, and can be under half the real one."]}, "run_times": {"this_property": ["Our DFT code, r²SCAN+rVV10 single point with density of states (17 atoms, 80 k-points, 441-point k-mesh for the density of states): 43 s on 16 vCPUs (AMD EPYC)."]}}